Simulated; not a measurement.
{"formula": "Sr10MgRu4O20", "space_group": "I4/m", "property": "orbital make-up of the electronic states", "method": {"name": "r²SCAN, with Löwdin's projections of the states", "program": "our DFT code", "known_error": "In our tests on 61 crystals, our DFT code and VASP agreed within 0.05 eV on a centre and 1 point on a share nine times in ten, but another choice of orbitals often changes a share by 10 to 60% of itself, and typically moves a centre by 0.1 eV, or by 0.3 for an early metal's d and 0.7 for a metal's p."}, "notes": ["Our DFT code projects the states on free atoms' orbitals, made orthogonal by Löwdin's method, and our own script averages over energy, so counts and shares are approximate.", "A shell's centre is the mean energy of the middle 80% of its filled states, over all its element's atoms, and its marks are the means around their 10% and 90% points. Its count includes its share of the bonds, so a formally empty shell has one too.", "What a shell has below the lowest energy that is counted, as in the 2s bands of N, O and F, is left out, so its count can be short.", "Energies are from the valence-band top, and states are counted down to −12 eV. A shell may have gaps between its marks, so its centre is a mean and needn't be a level. Weight in a distant band can pull a mark far out, and the centre too.", "The shares of the highest filled and the lowest empty state are means over any states that are degenerate with them. Those within 0.3 eV can differ, since a flatter band nearby can outweigh that state.", "The rest of the states lies in shells that aren't named, such as most elements' outer s, or in no orbital, as between the atoms. Most metals' empty p shells aren't projected on, so their neighbours' counts and shares take in part of that weight.", "The empty d shell of Sr is projected on for the shares, and not for the counts.", "The d shell of Sr is wide enough to take in part of the neighbours' states, so its weight in the filled states can be too high.", "The remaining notes are on the crystal's structure and ground state.", "r²SCAN can choose the wrong magnetic order, or give one to a crystal that really has none."], "caution": "The crystal's structure or ground state is in some doubt; see the notes after the results.", "structure": {"cell": {"a": 8.677, "c": 12.734}, "sites": [["Sr", "4e", 0, 0, 0.3535], ["Sr", "16i", 0.0971, 0.2926, 0.1468], ["Mg", "2a", 0, 0, 0], ["Ru", "8h", 0.199, 0.6006, 0], ["O", "4c", 0, 0.5, 0], ["O", "4e", 0, 0, 0.1662], ["O", "8h", 0.1009, 0.7923, 0], ["O", "8h", 0.2988, 0.3991, 0], ["O", "16i", 0.1016, 0.2988, 0.3399]], "relaxed_in": "r²SCAN", "starting_structure": "a guess, made by putting other elements into another crystal's structure, and relaxing or resizing it with learned potentials"}, "values": {"filled_shells": {"Ru 4d": {"electrons_per_atom": 5.7, "centre_eV": -4.52, "lower_mark_eV": -7.3, "upper_mark_eV": -0.7}, "O 2p": {"electrons_per_atom": 5.1, "centre_eV": -3.41, "lower_mark_eV": -6.3, "upper_mark_eV": -1.6}}, "shares_within_0.3_eV_of_the_valence_band_top_percent": {"Ru 4d": 59, "O 2p": 34, "Sr 4d": 4, "the rest": 2}, "shares_within_0.3_eV_of_the_conduction_band_bottom_percent": {"Ru 4d": 62, "O 2p": 31, "Sr 4d": 4, "the rest": 2}, "shares_of_the_highest_filled_state_percent": {"Ru 4d": 57, "O 2p": 38, "Sr 4d": 3, "the rest": 2}, "shares_of_the_lowest_empty_state_percent": {"Ru 4d": 64, "O 2p": 31, "Sr 4d": 2, "the rest": 2}}, "ground_state": {"method": "r²SCAN", "program": "our DFT code", "energy_above_hull_meV_per_atom": 0, "magnetic_order": "antiferromagnetic"}, "notes_on_the_results": {"notes": ["The remaining notes are on the crystal's structure and ground state.", "Against the structure on which the magnetic orders were first compared, the lowest one's relaxation strains the crystal by up to 1.1%.", "Without a U, the gap in r²SCAN of a compound with moments on an open d shell can be several times too narrow.", "The ground state leaves out spin–orbit coupling, which is strong on Ru, and can change or remove the moments, and with them the order and any gap."]}, "run_times": {"this_property": ["Our DFT code, r²SCAN single point with density of states, 2 runs (35 atoms, 5×5×5 k-mesh, 9×9×9 k-mesh for the density of states, spin-polarised): 12 to 22 min each on 16 vCPUs (AMD EPYC).", "Of these, the runs added for the analysis of the shells (methods run: r²SCAN) used 3.3 vCPU-hours.", "Of these, the runs added for the analysis of the band edges (methods run: r²SCAN) used 5.8 vCPU-hours.", "A calculation may also rest on runs that weren't added for it."]}}